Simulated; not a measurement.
{"material": "P6₃mc ZnO(11-20) on Pca2₁ ZrO₂(210)", "family": "junctions of semiconductors and insulators", "design": {"substrate": "ZrO2 Pca2_1", "film": "ZnO", "fit": 1}, "method": "One abrupt interface between two stoichiometric slabs in vacuum, at 0 K, with the film strained to the substrate. Indices are on the axes of each space group's standard setting. Each crystal was relaxed beforehand in r²SCAN+rVV10 in VASP. The learned potential PET-MAD ranked its faces and endings, and with D3 chose the arrangement, and but for magnetic metals and some other magnets set the film's thinning and inner displacements and each slab's far face, which DFT holds as they are. r²SCAN+rVV10 in our DFT code (PAW, 480 eV, dipole correction) relaxed up to 6 Å on each side of the interface, and the same atoms of each slab alone, for up to three pairs of endings. The values are those of the pair with the highest work of separation less the cost of its two cuts, which is the potential's less what the bare slabs gain in DFT. Band edges are those of the unstrained bulk crystals in HSE06, plus any spin–orbit shift from r²SCAN in VASP, lined up by the atoms' potentials in each slab's middle, and followed to the interface along any field there.", "check_against_measurements": {"summary": "The valence offsets were compared with published measurements on 103 pairs, whatever face was measured, and the conduction offsets on 40, many of them derived from measured gaps. They were 0.91 and 0.93 eV off (root mean square). Half of the valence offsets were within 0.38 eV, but 19 missed by over 1 eV, and the worst by 3.9 eV. Sorted afterwards, those with a face that is said to be made neutral by a partly filled plane, or with a warning of a field, did no better than predicting no change, and those with a gap of over 6 eV were about 1.2 eV off. The work and the dipole are unchecked. About a fifth of the library was added after this comparison: most of its magnets, ordered alloys and semimetals, every crystal of over 24 atoms, and those with Pr, Nd or a noble gas.", "properties": {"valence offset": {"bar": "missed, with a mean error in a change of 0.92 eV, against a bar of 0.35 and 1.76 for predicting no change", "least_change_taken_as_resolved": "0.95 eV"}, "conduction offset": {"bar": "missed, with a mean error in a change of 0.70 eV, against a bar of 0.35 and 1.42 for predicting no change", "least_change_taken_as_resolved": "0.95 eV"}}}, "warnings": ["Nothing tests how far the two crystals would react in time, or whether this interface could be grown. Other faces, endings or oxygen contents can give very different values."], "substrate": {"formula": "ZrO2", "space_group": "Pca2_1", "lattice_lengths_A": [5.272, 5.064, 5.085], "face": "(210)", "cells_in_the_ending": 1, "outer_planes_before_relaxing": "ZrO, ZrO at 0.3 Å, O₃ at 0.7 Å, O₂ at 1.1 Å", "on_the_relaxed_bare_face": "each element's outermost atom lies at a depth of 0.0 Å for O and 0.7 Å for Zr", "hse06_gap_eV": 5.5, "r2scan_rvv10_gap_without_spin_orbit_coupling_eV": 4.39, "spin_orbit_coupling_included": true, "bare_ionisation_energy_eV": 7.57, "bare_electron_affinity_eV": 2.07}, "film": {"formula": "ZnO", "space_group": "P6_3mc", "lattice_lengths_A": [3.232, 3.232, 5.202], "face": "(11-20)", "cells_in_the_ending": 1, "outer_planes_before_relaxing": "Zn₂O₂, Zn₂O₂ at 1.6 Å", "on_the_relaxed_bare_face": "each element's outermost atom lies at a depth of 0.0 Å for O and 0.3 Å for Zn", "note": "The lattice lengths are the unstrained crystal's, and the bare levels the strained film's.", "hse06_gap_eV": 2.52, "r2scan_rvv10_gap_without_spin_orbit_coupling_eV": 1.19, "spin_orbit_coupling_included": true, "bare_ionisation_energy_eV": 7.18, "bare_electron_affinity_eV": 4.66}, "fit": "2 cells of ZnO(11-20) on 1 of ZrO₂(210), with [0001] along [001], in 58.1 Å² and 208 atoms; the film is strained by +2.0% and −2.2% in the plane and +0.0% along its normal", "values": {"valence_offset_eV": 0.67, "conduction_offset_eV": -2.31, "work_of_separation_J_per_m2": 1.5, "shortest_distance_across_A": 1.96, "interface_dipole_eV": 0.28, "alignment": "straddling (type I), with the lower conduction edge in ZnO and the higher valence edge in ZnO"}, "standard_errors": {}, "definitions": {"valence_offset_eV": "The film's valence edge less the substrate's.", "conduction_offset_eV": "The film's conduction edge less the substrate's.", "work_of_separation_J_per_m2": "The energy to part the interface into two relaxed slabs, with the film still strained.", "shortest_distance_across_A": "The shortest distance between an atom of the substrate and one of the film.", "interface_dipole_eV": "How far joining raises the film's levels against the substrate's, from where a common vacuum level puts them."}, "search": ["the learned potential PET-MAD, with D3's dispersion, relaxed 32 placings, and has a work of separation of 1.55 J/m² for this one", "ZrO₂ ends, before relaxing and in one cell of its face, in ZrO, ZrO at 0.3 Å, O₃ at 0.7 Å, O₂ at 1.1 Å", "ZnO ends, before relaxing and in one cell of its face, in Zn₂O₂, Zn₂O₂ at 1.6 Å"], "other_endings": [], "bonding": "shortest distance across 1.96 Å (Zn–O, the film's atom first); contacts within 1.17 times their covalent radii and 0.7 Å of both atoms' shortest: Zn–O 5.2 per nm² at 1.96–2.07 Å, O–Zr 5.2 per nm² at 2.16–2.43 Å", "structure": {"cell_A": [[5.085, 0.0, 0.0], [0.0, 11.418, 0.0], [0.0, 0.0, 53.76]], "symbols": "O Zr Zr O O O O O O Zr Zr O O Zr Zr O O O O O O Zr Zr O O Zr Zr O O O O O O Zr Zr O O Zr Zr O O O O O O Zr Zr O O Zr Zr O O O O O O Zr Zr O O Zr Zr O O O O O O Zr Zr O O Zr Zr O O O O O O Zr Zr O O Zr Zr O O O O O O Zr Zr O Zn Zn O O Zn Zn O O Zn Zn O O Zn Zn O O Zn Zn O O Zn Zn O O Zn Zn O O Zn Zn O O Zn Zn O O Zn Zn O O Zn Zn O O Zn Zn O O Zn Zn O O Zn Zn O O Zn Zn O O Zn Zn O O Zn Zn O O Zn Zn O O Zn Zn O O Zn Zn O O Zn Zn O O Zn Zn O O Zn Zn O O Zn Zn O O Zn Zn O O Zn Zn O O Zn Zn O O Zn Zn O O", "substrate_atoms": 96, "positions_from_the_learned_potential_A": [[0.91, 6.38, 6.71], [2.08, 5.04, 7.52], [0.16, 10.7, 7.36], [1.18, 0.81, 6.69], [1.36, 9.08, 7.5], [3.96, 8.96, 7.68], [0.93, 3.41, 7.68], [3.45, 3.36, 7.77], [3.49, 0.03, 8.08], [2.28, 1.73, 8.13], [0.13, 7.46, 8.23], [3.49, 6.18, 8.42], [0.96, 10.99, 9.18], [2.65, 9.58, 9.1], [4.88, 3.67, 9.38], [0.99, 5.55, 9.24], [1.15, 2.08, 9.81], [3.71, 1.99, 10.03], [1.34, 8.08, 9.93], [3.89, 8.02, 10.13], [3.23, 4.45, 10.44], [2.62, 6.39, 10.47], [5.04, 0.49, 10.77], [3.32, 10.7, 10.74], [0.66, 3.89, 11.47], [2.47, 2.77, 11.54], [0.02, 8.29, 11.81], [0.74, 10.19, 11.81], [1.27, 6.56, 12.12], [3.81, 6.48, 12.28], [1.27, 1.2, 12.3], [3.81, 1.11, 12.46], [3.25, 8.91, 12.75], [2.55, 10.82, 12.77], [0.01, 4.96, 13.06], [3.25, 3.83, 13.08], [0.71, 8.34, 13.85], [2.55, 7.21, 13.86], [0.01, 1.35, 14.15], [0.71, 3.26, 14.18], [1.27, 11.06, 14.46], [3.81, 10.97, 14.62], [1.27, 5.69, 14.64], [3.81, 5.61, 14.8], [3.25, 1.98, 15.08], [2.55, 3.9, 15.11], [0.01, 9.46, 15.4], [3.25, 8.33, 15.41], [0.71, 1.41, 16.18], [2.55, 0.28, 16.2], [0.01, 5.84, 16.49], [0.71, 7.75, 16.51], [1.27, 4.13, 16.8], [3.81, 4.04, 16.96], [1.27, 10.18, 16.98], [3.81, 10.1, 17.14], [3.25, 6.47, 17.42], [2.55, 8.39, 17.45], [0.01, 2.53, 17.74], [3.25, 1.4, 17.75], [0.71, 5.9, 18.52], [2.55, 4.77, 18.54], [0.01, 10.33, 18.83], [0.71, 0.83, 18.85], [1.27, 8.62, 19.13], [3.81, 8.54, 19.3], [1.27, 3.26, 19.31], [3.8, 3.21, 19.49], [3.26, 10.96, 19.74], [2.57, 1.46, 19.76], [5.08, 7.03, 20.09], [3.24, 5.87, 20.14], [0.74, 10.4, 20.85], [2.56, 9.27, 20.85], [0.02, 3.38, 21.16], [0.7, 5.3, 21.19], [1.29, 1.7, 21.45], [3.83, 1.64, 21.55], [1.27, 7.74, 21.68], [3.83, 7.76, 21.78], [3.4, 4.12, 22.38], [2.49, 6.06, 22.11], [0.06, 0.13, 22.44], [3.39, 10.34, 22.38], [0.68, 3.39, 23.2], [2.53, 2.24, 23.2], [0.03, 7.89, 23.6], [0.88, 9.75, 23.56], [1.09, 6.07, 23.96], [3.69, 6.3, 23.7], [1.35, 0.73, 23.94], [3.87, 0.78, 23.98], [3.57, 8.76, 24.71], [2.69, 10.51, 24.3], [4.5, 4.59, 24.28], [3.09, 3.27, 24.86], [1.4, 3.22, 46.82], [3.95, 10.39, 46.82], [3.23, 2.97, 47.07], [0.69, 10.64, 47.07], [1.28, 0.19, 45.5], [3.82, 2.0, 45.5], [3.25, 0.14, 45.44], [0.7, 2.06, 45.44], [1.28, 3.02, 43.81], [3.83, 10.59, 43.81], [3.26, 2.99, 43.85], [0.72, 10.61, 43.85], [1.28, 0.15, 42.23], [3.82, 2.04, 42.23], [3.25, 0.15, 42.23], [0.71, 2.03, 42.23], [1.28, 3.0, 40.61], [3.82, 10.6, 40.61], [3.25, 3.01, 40.61], [0.71, 10.6, 40.61], [1.28, 0.15, 38.99], [3.82, 2.04, 38.99], [3.25, 0.15, 38.99], [0.71, 2.03, 39.0], [1.28, 3.0, 37.38], [3.82, 10.6, 37.38], [3.25, 3.01, 37.38], [0.71, 10.6, 37.38], [1.28, 0.15, 35.76], [3.82, 2.04, 35.76], [3.25, 0.15, 35.76], [0.71, 2.03, 35.76], [1.28, 3.0, 34.15], [3.82, 10.6, 34.15], [3.25, 3.01, 34.15], [0.71, 10.6, 34.15], [1.28, 0.15, 32.53], [3.82, 2.04, 32.53], [3.25, 0.15, 32.53], [0.71, 2.03, 32.53], [1.27, 3.03, 30.93], [3.8, 10.58, 30.94], [3.25, 3.03, 30.96], [0.69, 10.59, 30.92], [1.21, 0.17, 29.31], [3.8, 2.0, 29.37], [3.19, 0.14, 29.35], [0.69, 2.06, 29.33], [1.26, 3.15, 27.73], [3.69, 10.54, 27.76], [3.2, 2.99, 27.83], [0.57, 10.65, 27.65], [1.01, 0.58, 26.3], [3.64, 1.93, 26.18], [2.9, 0.05, 26.24], [0.44, 2.33, 26.2], [1.4, 8.93, 46.82], [3.95, 4.68, 46.82], [3.23, 8.68, 47.07], [0.69, 4.94, 47.07], [1.28, 5.89, 45.5], [3.82, 7.71, 45.5], [3.25, 5.84, 45.44], [0.7, 7.76, 45.44], [1.28, 8.73, 43.81], [3.83, 4.88, 43.81], [3.26, 8.7, 43.85], [0.72, 4.9, 43.85], [1.28, 5.86, 42.23], [3.82, 7.75, 42.23], [3.25, 5.86, 42.23], [0.71, 7.74, 42.23], [1.28, 8.71, 40.61], [3.82, 4.89, 40.61], [3.25, 8.72, 40.61], [0.71, 4.89, 40.61], [1.28, 5.86, 38.99], [3.82, 7.75, 38.99], [3.25, 5.86, 38.99], [0.71, 7.74, 39.0], [1.28, 8.71, 37.38], [3.82, 4.89, 37.38], [3.25, 8.72, 37.38], [0.71, 4.89, 37.38], [1.28, 5.86, 35.76], [3.82, 7.75, 35.76], [3.25, 5.86, 35.76], [0.71, 7.74, 35.76], [1.28, 8.71, 34.15], [3.82, 4.89, 34.15], [3.25, 8.72, 34.15], [0.71, 4.89, 34.15], [1.28, 5.86, 32.53], [3.82, 7.75, 32.53], [3.25, 5.86, 32.53], [0.71, 7.74, 32.53], [1.26, 8.71, 30.9], [3.84, 4.89, 30.93], [3.23, 8.71, 30.93], [0.74, 4.93, 30.87], [1.32, 5.92, 29.25], [3.83, 7.72, 29.35], [3.3, 5.84, 29.31], [0.71, 7.79, 29.24], [1.21, 8.77, 27.57], [3.94, 4.8, 27.76], [3.19, 8.66, 27.76], [0.85, 5.06, 27.54], [1.65, 6.07, 25.96], [3.92, 7.63, 26.29], [3.57, 5.72, 26.12], [0.77, 7.83, 25.92]], "relaxed_positions_A": [[0.91, 6.38, 6.71], [2.08, 5.04, 7.52], [0.16, 10.7, 7.36], [1.18, 0.81, 6.69], [1.36, 9.08, 7.5], [3.96, 8.96, 7.68], [0.93, 3.41, 7.68], [3.45, 3.36, 7.77], [3.49, 0.03, 8.08], [2.28, 1.73, 8.13], [0.13, 7.46, 8.23], [3.49, 6.18, 8.42], [0.96, 10.99, 9.18], [2.65, 9.58, 9.1], [4.88, 3.67, 9.38], [0.99, 5.55, 9.24], [1.15, 2.08, 9.81], [3.71, 1.99, 10.03], [1.34, 8.08, 9.93], [3.89, 8.02, 10.13], [3.23, 4.45, 10.44], [2.62, 6.39, 10.47], [5.04, 0.49, 10.77], [3.32, 10.7, 10.74], [0.66, 3.89, 11.47], [2.47, 2.77, 11.54], [0.02, 8.29, 11.81], [0.74, 10.19, 11.81], [1.27, 6.56, 12.12], [3.81, 6.48, 12.28], [1.27, 1.2, 12.3], [3.81, 1.11, 12.46], [3.25, 8.91, 12.75], [2.55, 10.82, 12.77], [0.01, 4.96, 13.06], [3.25, 3.83, 13.08], [0.71, 8.34, 13.85], [2.55, 7.21, 13.86], [0.01, 1.35, 14.15], [0.71, 3.26, 14.18], [1.27, 11.06, 14.46], [3.81, 10.97, 14.62], [1.27, 5.69, 14.64], [3.81, 5.61, 14.8], [3.25, 1.98, 15.08], [2.55, 3.9, 15.11], [0.01, 9.46, 15.4], [3.25, 8.33, 15.41], [0.71, 1.41, 16.18], [2.55, 0.28, 16.2], [0.01, 5.84, 16.49], [0.71, 7.75, 16.51], [1.27, 4.13, 16.8], [3.81, 4.04, 16.96], [1.27, 10.18, 16.98], [3.81, 10.1, 17.14], [3.25, 6.47, 17.42], [2.55, 8.39, 17.45], [0.01, 2.53, 17.74], [3.25, 1.4, 17.75], [0.71, 5.9, 18.52], [2.55, 4.77, 18.54], [0.01, 10.33, 18.83], [0.71, 0.83, 18.85], [1.27, 8.62, 19.13], [3.81, 8.54, 19.3], [1.27, 3.26, 19.31], [3.8, 3.21, 19.48], [3.26, 10.96, 19.74], [2.57, 1.46, 19.77], [5.08, 7.03, 20.1], [3.25, 5.87, 20.14], [0.74, 10.4, 20.86], [2.56, 9.27, 20.86], [0.02, 3.38, 21.17], [0.7, 5.3, 21.19], [1.29, 1.7, 21.45], [3.83, 1.63, 21.55], [1.27, 7.73, 21.69], [3.84, 7.76, 21.78], [3.4, 4.11, 22.38], [2.49, 6.05, 22.11], [0.05, 0.14, 22.44], [3.38, 10.34, 22.39], [0.68, 3.4, 23.2], [2.53, 2.24, 23.2], [0.04, 7.88, 23.6], [0.88, 9.75, 23.57], [1.1, 6.06, 23.96], [3.7, 6.29, 23.7], [1.35, 0.73, 23.94], [3.88, 0.78, 23.99], [3.58, 8.75, 24.71], [2.68, 10.51, 24.31], [4.5, 4.59, 24.28], [3.1, 3.27, 24.86], [1.4, 3.23, 46.83], [3.94, 10.39, 46.83], [3.23, 2.97, 47.08], [0.69, 10.65, 47.08], [1.28, 0.19, 45.51], [3.82, 2.01, 45.51], [3.25, 0.14, 45.45], [0.7, 2.06, 45.45], [1.28, 3.02, 43.82], [3.82, 10.59, 43.82], [3.26, 3.0, 43.86], [0.72, 10.61, 43.86], [1.27, 0.15, 42.24], [3.82, 2.04, 42.23], [3.25, 0.16, 42.23], [0.71, 2.03, 42.24], [1.27, 3.0, 40.62], [3.82, 10.6, 40.62], [3.25, 3.01, 40.62], [0.71, 10.6, 40.62], [1.27, 0.15, 39.0], [3.82, 2.04, 39.0], [3.25, 0.16, 39.0], [0.71, 2.03, 39.0], [1.27, 3.0, 37.39], [3.82, 10.6, 37.39], [3.25, 3.01, 37.39], [0.71, 10.6, 37.39], [1.27, 0.15, 35.77], [3.82, 2.04, 35.77], [3.25, 0.16, 35.77], [0.71, 2.03, 35.77], [1.27, 3.0, 34.16], [3.82, 10.6, 34.15], [3.25, 3.01, 34.15], [0.71, 10.6, 34.16], [1.27, 0.15, 32.54], [3.82, 2.04, 32.54], [3.25, 0.16, 32.54], [0.71, 2.03, 32.54], [1.27, 3.03, 30.94], [3.8, 10.59, 30.95], [3.24, 3.03, 30.96], [0.69, 10.59, 30.92], [1.21, 0.17, 29.31], [3.8, 2.01, 29.38], [3.18, 0.14, 29.36], [0.68, 2.06, 29.33], [1.26, 3.15, 27.75], [3.69, 10.54, 27.77], [3.2, 2.99, 27.83], [0.56, 10.66, 27.65], [1.0, 0.58, 26.3], [3.65, 1.93, 26.19], [2.89, 0.04, 26.24], [0.45, 2.34, 26.2], [1.4, 8.94, 46.83], [3.94, 4.68, 46.83], [3.23, 8.68, 47.08], [0.69, 4.94, 47.08], [1.28, 5.9, 45.51], [3.82, 7.72, 45.51], [3.25, 5.85, 45.45], [0.7, 7.77, 45.45], [1.28, 8.73, 43.82], [3.82, 4.88, 43.82], [3.26, 8.71, 43.86], [0.72, 4.9, 43.86], [1.27, 5.86, 42.24], [3.82, 7.75, 42.23], [3.25, 5.86, 42.23], [0.71, 7.74, 42.24], [1.27, 8.71, 40.62], [3.82, 4.89, 40.62], [3.25, 8.72, 40.62], [0.71, 4.89, 40.62], [1.27, 5.86, 39.0], [3.82, 7.75, 39.0], [3.25, 5.86, 39.0], [0.71, 7.74, 39.0], [1.27, 8.71, 37.39], [3.82, 4.89, 37.39], [3.25, 8.72, 37.39], [0.71, 4.89, 37.39], [1.27, 5.86, 35.77], [3.82, 7.75, 35.77], [3.25, 5.86, 35.77], [0.71, 7.74, 35.77], [1.27, 8.71, 34.16], [3.82, 4.89, 34.15], [3.25, 8.72, 34.15], [0.71, 4.89, 34.16], [1.27, 5.86, 32.54], [3.82, 7.75, 32.54], [3.25, 5.86, 32.54], [0.71, 7.74, 32.54], [1.26, 8.71, 30.91], [3.84, 4.89, 30.94], [3.23, 8.71, 30.94], [0.73, 4.93, 30.87], [1.32, 5.92, 29.25], [3.83, 7.72, 29.36], [3.3, 5.84, 29.31], [0.71, 7.8, 29.25], [1.21, 8.77, 27.57], [3.94, 4.8, 27.76], [3.18, 8.66, 27.76], [0.85, 5.06, 27.54], [1.65, 6.05, 25.96], [3.92, 7.64, 26.3], [3.57, 5.72, 26.12], [0.77, 7.82, 25.92]], "largest_force_eV_per_A": 0.058}, "run_times": ["structure search with the learned potential PET-MAD and D3 (208 atoms): 527 s on 16 vCPUs (AMD EPYC).", "r²SCAN+rVV10 potentials and edges of a bulk crystal in our DFT code, 2 runs (4 to 12 atoms): 4 to 8 s each on 16 vCPUs (AMD EPYC, Intel Xeon).", "HSE06 band edges of a bulk crystal in our DFT code, 2 runs (4 to 12 atoms): 8 to 13 s each on 16 vCPUs (AMD EPYC, Intel Xeon).", "r²SCAN+rVV10 relaxation of a slab in our DFT code, 3 runs (96 to 208 atoms): 51 to 520 s each on 16 vCPUs (AMD EPYC, Intel Xeon).", "r²SCAN+rVV10 single point of a slab in our DFT code, 3 runs (96 to 208 atoms): 41 to 155 s each on 16 vCPUs (AMD EPYC)."]}